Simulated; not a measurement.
{"property": "segregation of a dopant, solute or vacancy to a planar fault", "host": "GaN", "host_structure": "wurtzite", "fault": "I2 stacking fault on (0 0 0 1)", "guest": "Sb on a site of Ga, neutral", "series": ["Guests on sites of Ga at the I2 stacking fault on (0 0 0 1) in wurtzite GaN"], "definition": "A segregation energy is that of the cell with the guest at a site, less that with it at the reference, 12.6 Å from the fault's middle. A negative one means that the fault binds the guest. The record is for this charge alone, which needn't be the stable one.", "method": "r²SCAN, with plane waves and PAW, in a fixed periodic cell of 240 sites, in which the faults lie 26 Å apart and the guest 11.0 Å from its images. The learned potential PET-MAD, which knows no charge, relaxed 24 starts, with the guest or its neighbours pushed off each site. r²SCAN relaxed every atom, from each ideal site, and from six pushes of the guest or a neighbour, shaken and without symmetry. The plane waves faded out smoothly about a cutoff of 510 eV, with Gaussian smearing of 0.01 eV, and energies are taken to zero width. The k-mesh was 2×2×1, shifted off Γ. The DFT code's search for lower electronic states ran on each final structure, and included magnetic ones. HSE06 and PBEsol repeated the main sites as single points on r²SCAN's structures, at 480 and 480 eV. The structures were scaled by 1.000 for PBEsol, which brings the pure host to that functional's own volume. There is no spin–orbit coupling, and no vibration or temperature. Neighbours are listed out to 2.37 Å, or to 1.22 times the nearest one's distance if that is more.", "known_errors": "No segregation energy has been checked against a measurement. Wider or longer cells moved ten guests' energies by 0.003 eV (3%) on average, and at most by 0.019. A search with about three times the starts, and harder shakes, changed one of 32 cases drawn at random by over 0.01 eV: an interstitial H, by 0.08. None of those guests had a lone pair.", "doubts": ["Some of these results are doubtful; see the notes after them."], "segregation_energy_on_the_site_nearest_the_fault's_middle_eV": {"r2SCAN": -0.064, "HSE06": -0.141, "PBEsol": 0.018}, "agreement": "The methods disagree on the sign. They span 0.159, or 214% of their mean size.", "lowest_site_near_the_fault": {"height_ang": -2.28, "segregation_energy_eV": {"r2SCAN": -0.069, "HSE06": -0.095, "PBEsol": -0.049}}, "sites": [{"height_ang": 0.32, "segregation_energy_eV": {"r2SCAN": -0.064, "HSE06": -0.141, "PBEsol": 0.018}, "r2SCAN": {"without_the_guest": {"stacking": "cubic", "neighbours_ang": "3 N at 1.947, 1 N at 1.954", "bader_charge_e": 1.66}, "neighbours_ang": "3 N at 2.101", "move_off_the_site_ang": 0.11, "bader_charge_e": 1.54, "gap_on_a_mesh_that_misses_the_band_edges_eV": 1.54}}, {"height_ang": -2.28, "segregation_energy_eV": {"r2SCAN": -0.069, "HSE06": -0.095, "PBEsol": -0.049}, "r2SCAN": {"without_the_guest": {"stacking": "cubic", "neighbours_ang": "3 N at 1.946, 1 N at 1.954", "bader_charge_e": 1.66}, "neighbours_ang": "1 N at 2.131, 2 N at 2.179, 1 N at 2.192", "move_off_the_site_ang": 0.27, "bader_charge_e": 1.6, "gap_on_a_mesh_that_misses_the_band_edges_eV": 0.93}}, {"height_ang": 2.92, "segregation_energy_eV": {"r2SCAN": 0.014}, "r2SCAN": {"without_the_guest": {"stacking": "hexagonal", "neighbours_ang": "3 N at 1.947, 1 N at 1.952", "bader_charge_e": 1.66}, "neighbours_ang": "3 N at 2.106", "move_off_the_site_ang": 0.1, "bader_charge_e": 1.54, "gap_on_a_mesh_that_misses_the_band_edges_eV": 1.48}}, {"height_ang": -4.87, "segregation_energy_eV": {"r2SCAN": 0.006}, "r2SCAN": {"without_the_guest": {"stacking": "hexagonal", "neighbours_ang": "3 N at 1.947, 1 N at 1.952", "bader_charge_e": 1.67}, "neighbours_ang": "1 N at 2.130, 2 N at 2.200, 1 N at 2.210", "move_off_the_site_ang": 0.23, "bader_charge_e": 1.59, "gap_on_a_mesh_that_misses_the_band_edges_eV": 0.85}}, {"height_ang": 10.69, "segregation_energy_eV": {"r2SCAN": 0.0}, "r2SCAN": {"without_the_guest": {"stacking": "hexagonal", "neighbours_ang": "3 N at 1.946, 1 N at 1.952", "bader_charge_e": 1.67}, "neighbours_ang": "1 N at 2.131, 2 N at 2.196, 1 N at 2.237", "move_off_the_site_ang": 0.21, "bader_charge_e": 1.59, "gap_on_a_mesh_that_misses_the_band_edges_eV": 0.94}}, {"height_ang": -12.64, "role": "the reference", "stands_at_eV": 0.0, "r2SCAN": {"without_the_guest": {"stacking": "hexagonal", "neighbours_ang": "3 N at 1.946, 1 N at 1.952", "bader_charge_e": 1.67}, "neighbours_ang": "1 N at 2.131, 2 N at 2.197, 1 N at 2.236", "move_off_the_site_ang": 0.21, "bader_charge_e": 1.59, "gap_on_a_mesh_that_misses_the_band_edges_eV": 0.91}}], "change_in_the_fault's_energy_for_each_percent_of_those_sites_mJ_per_m2": {"about": "It's an estimate for dilute guests spread at random, with no segregation. One part sums the energies on the 4 atomic planes of Ga nearest the fault, and is uncertain by about 0.4, from the reference alone. The other is from the fault's own stress, as each per cent changes the lattice by +0.171%, taken as alike along all axes.", "r2SCAN": -1.4, "its_parts": {"from_the_sites": -2.1, "from_the_lattice": 0.7}}, "relaxation_volume_at_the_reference_from_the_cell's_pressure_r2SCAN_ang3": 11.7, "clean_fault_r2SCAN": {"energy_mJ_per_m2": 52.3, "expansion_along_the_normal_ang": 0.009, "volume_for_each_site_ang3": 11.38}, "perfect_crystal_r2SCAN": {"space_group": "P6_3mc (186)", "unstrained_cell_to_which_the_indices_refer": {"a_ang": 3.184, "b_ang": 3.184, "c_ang": 5.184, "alpha": 90.0, "beta": 90.0, "gamma": 120.0}, "bulk_modulus_at_fixed_shape_and_sites_GPa": 197, "unstrained_gap_eV": 2.37}, "structures_r2SCAN": {"about": "The atoms are those nearest the guest, in Å from it, with z along the fault's normal.", "cell_ang": [[9.551, -5.514, 0.0], [0.0, 11.029, 0.0], [-1.592, -0.919, 25.93]], "at_a_height_of_0.32_ang": ["Sb 0.000 0.000 0.000", "N -1.662 -0.960 -0.856", "N 0.000 1.919 -0.855", "N 1.662 -0.959 -0.855", "N 0.000 0.000 2.652", "Ga 1.613 2.782 -0.102", "Ga 3.215 0.006 -0.102", "Ga -1.603 -2.787 -0.102", "Ga 1.603 -2.787 -0.102", "Ga -3.215 0.006 -0.102", "Ga -1.613 2.782 -0.102", "Ga 1.635 0.944 2.617", "Ga 0.000 -1.888 2.617", "Ga -1.635 0.944 2.617", "Ga -1.610 -0.930 -2.797", "Ga 0.000 1.860 -2.797", "Ga 1.611 -0.930 -2.797"], "at_the_reference": ["Sb 0.000 0.000 0.000", "N 0.000 2.011 -0.707", "N 1.849 -0.813 -0.862", "N -1.850 -0.813 -0.862", "N 0.000 0.278 2.219", "Ga -1.626 -2.581 -0.080", "Ga 1.626 -2.581 -0.080", "Ga -1.617 -0.709 2.604", "Ga 1.617 -0.709 2.604", "Ga 3.270 0.193 -0.074", "Ga -3.270 0.193 -0.074", "Ga -1.649 -0.754 -2.758", "Ga 1.649 -0.754 -2.758", "N 0.000 0.162 -3.304", "Ga 0.000 2.008 -2.685", "Ga 1.604 2.949 -0.048", "Ga -1.604 2.949 -0.048", "Ga 0.000 2.122 2.631", "N 1.597 -2.530 1.885", "N -1.598 -2.530 1.885", "N 0.000 -3.472 -0.717"]}, "notes_on_the_results": {"doubts": ["The lowest form found isn't the same at every site, so a lower one may have been missed at some."]}, "run_times": ["r²SCAN relaxation of the perfect crystal, in the DFT code (4 atoms): 12 s on 8 vCPUs (AMD EPYC).", "r²SCAN relaxation of a fault, with single points of it and of the perfect crystal, in the DFT code (20 atoms): 42 s on 16 vCPUs (AMD EPYC).", "a search of a guest's sites and forms on the learned potential PET-MAD (240 atoms): 119 s on 16 vCPUs (AMD EPYC).", "r²SCAN runs of the wide cell without a guest, in the DFT code, 2 runs (240 atoms): 54 to 125 s each on 16 vCPUs (AMD EPYC, Intel Xeon).", "r²SCAN relaxation and single point of a guest at one site, in the DFT code, 42 runs (240 atoms): 449 to 2,558 s each on 16 vCPUs (AMD EPYC, Intel Xeon).", "HSE06 single points on r²SCAN's structures, in the DFT code (240 atoms): 4,999 s on 32 vCPUs (Intel Xeon).", "PBEsol search for the perfect crystal's volume, in the DFT code (4 atoms): 4 s on 8 vCPUs (AMD EPYC).", "PBEsol single points on r²SCAN's structures, in the DFT code, 3 runs (240 atoms): 253 to 596 s each on 16 vCPUs (AMD EPYC 9755, Intel Xeon 6975P-C)."]}